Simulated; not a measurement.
{"reaction": "SiH3N(CH3)2 + Al(CH3)2Cl → SiH2ClN(CH3)2 + AlH(CH3)2", "what": "Exchange of ligands in the gas: H on Si changes places with Cl on the Al of Al(CH3)2Cl.", "about": "One reaction of two uncharged molecules in the gas. The first is a precursor for atomic layer or chemical vapour deposition, a fragment of one or the product of its earlier exchanges, and the other a co-reactant, etchant, by-product or radical that it may meet. Such reactions run where doses overlap, and are only analogues of those on a surface. The reaction was listed by rule, so the same pair may react faster in another way, and its molecules may never have been made. Each is taken as a monomer, though some, such as BH3 and many of Al's, dimerise. Formulas show which atoms are joined, and no multiple bonds.", "method": {"program": "PySCF 2.15.1, in Gaussian basis sets with density fitting. Elements beyond Kr have scalar-relativistic core potentials, and lighter ones no relativity.", "search": "The learned potential OrbMol-v2 searched each molecule's shapes, conformers and spins. It sought the path from random guesses with the bonds half made, and by drawing the free molecules together, and followed each saddle down on both sides. Isomers of one complex are taken to interconvert freely.", "structures": "The lowest few forms of each molecule and the lowest path's saddles were relaxed in ωB97X-D3(BJ), in def2-TZVP with def2-SVP on C and H. So were that path's intermediates, and the reactants' complex and the deepest one where the potential binds them by over 34 kJ/mol, in one whole spin. That functional also gave the harmonic vibrations (by finite differences), the dipoles, the Mayer bond orders and the Hirshfeld charges, whose free atoms are spherical, spin-restricted Hartree–Fock ones.", "energies": "Single points on those structures in def2-TZVPD, with no counterpoise correction. ωB97M-V is the main method, and each molecule has the spin that is lowest in it. Open shells are unrestricted, and so is a singlet saddle, pair's complex or molecule with a partly filled d shell, where ωB97X-D3(BJ) finds that lower. Those states were tested for stability only in that functional, from which the others start. The d⁰ molecules of Cr, Ru and Os were tested too, unless a doubt says otherwise, but are taken as open shells only where all four functionals prefer that by 8 kJ/mol or more, since exact exchange favours it. Other singlet molecules are restricted and untested. r²SCAN has no exact exchange, and usually puts barriers too low. Spin–orbit coupling is left out, but for the levels of free O, OH and halogen atoms, which are from separate first-order PBE0 runs in our DFT code.", "CCSD(T)": "On restricted Hartree–Fock orbitals with a frozen core, in def2-TZVPP, plus MP2's change on going to def2-QZVPP. It isn't extrapolated to a complete basis. Transition metals' outer s and p shells, and the d shells of Ga to Br and In to I, are correlated in these valence bases with no counterpoise correction, which overbinds their saddles and complexes (by up to 26 kJ/mol, or 39%, in a few tests in MP2).", "thermal_terms": "Ideal gases at 1 bar, of rigid rotors with unscaled harmonic vibrations, each in one conformer. The entropy of modes under about 100 cm⁻¹ is damped by Grimme's formula. All the methods share these terms.", "rates": "Transition-state theory from the free reactants over each saddle, with Eckart's tunnelling. That is in series with their meeting, as hard spheres 5 Å across, and with the products' parting, by detailed balance with such a meeting (or for a single product, with its falling apart at kT/h). They're forward rates, in the limit of high pressure, with any complex in a steady state. An error of 10 kJ/mol changes one eightfold at 300 °C. The shared entropies' error can be tenfold too, and isn't in the spread."}, "known_errors": ["Against measurements on small molecules, ωB97M-V missed three of our five marks. Its reaction enthalpies are off by 7 kJ/mol on average (8%) in 27 cases with no transition metal, which passed, and by 20 (24%) in 14 with one, which missed. Its 16 rates of abstraction are off threefold on average, which passed. Its 12 other rates are off twentyfold, and their changes between like cases by 106%, which missed. The worst are its only two of transition metals: Ti(NMe2)4 with NH3 is ten million times too slow, for no known reason, and Fe(CO)4 with H2, which changes spin, 20,000 times too fast. Its 20 activation energies are off by 7 kJ/mol (42%), which missed. In that order CCSD(T), which lacks that Ti case, is off by 6%, 16%, elevenfold, eightfold and 21%. Four more cases have no calculated rate. Nearly all the rates are of silanes and germanes, and none is of Mo, W, Ru, Rh or Ir, nor of an exchange between centres, a silylation, an addition to an oxo or a transfer of O.", "In 47 random cases with a rate, most of them small, a separate search from other random starts gave one over ten times higher in 1 (2%), by 300,000 times, and over ten times lower in 2.", "DFT refines only the potential's lowest saddle for a stage, unless that fails. "], "molecules": {"SiH3N(CH3)2": {"spin": "singlet", "reacting_bonds": ["Si–H 1.49 Å, order 0.95"], "charges_e": ["Si +0.34"], "dipole_D": 1.06, "symmetry_number": 1}, "Al(CH3)2Cl": {"spin": "singlet", "reacting_bonds": ["Al–Cl 2.11 Å, order 1.14"], "charges_e": ["Al +0.58"], "dipole_D": 2.18, "symmetry_number": 2}, "SiH2ClN(CH3)2": {"spin": "singlet", "reacting_bonds": ["Si–Cl 2.07 Å, order 1.11"], "charges_e": ["Si +0.36"], "dipole_D": 2.21, "symmetry_number": 1}, "AlH(CH3)2": {"spin": "singlet", "reacting_bonds": ["Al–H 1.59 Å, order 0.94"], "charges_e": ["Al +0.55"], "dipole_D": 0.75, "symmetry_number": 2}}, "reaction_enthalpy_at_298_K_kJ_mol": {"ωB97M-V": 58.1, "PW6B95-D3(BJ)": 59.0, "PBE0-D3(BJ)": 58.3, "r²SCAN-D4": 60.8, "CCSD(T)": 60.2, "range": "2.7 kJ/mol, 5% of their mean size", "signs": "agree"}, "of_which_zero_point_kJ_mol": -2.2, "reaction_entropy_at_298_K_J_mol_K": -6.1, "ωB97M-V_reaction_free_energy_at_1_bar_kJ_mol": {"100 °C": 60.6, "200 °C": 61.5, "300 °C": 62.5, "400 °C": 63.5}, "paths": [{"whole_spin": "singlet", "tries": 176, "path": "The lowest found. A lower one may exist.", "stages": [{"saddle_between": "the reactants' complex and the products' complex, by descents in DFT", "imaginary_mode_cm-1": "83i", "enthalpy_over_the_free_reactants_at_298_K_kJ_mol": {"ωB97M-V": 39.8, "PW6B95-D3(BJ)": 30.1, "PBE0-D3(BJ)": 28.8, "r²SCAN-D4": 32.2, "CCSD(T)": 43.7, "range": "14.9 kJ/mol, 43% of their mean size", "signs": "agree"}, "of_which_zero_point_kJ_mol": 7.7, "entropy_at_298_K_J_mol_K": -197.2, "parting": ["Si–H 1.88 Å, order 0.33", "Al–Cl 2.33 Å, order 0.54"], "forming": ["Si–Cl 2.25 Å, order 0.71", "Al–H 1.65 Å, order 0.57"], "other_bonds_between_the_two": ["Si–Al 2.95 Å, order 0.13"], "charge_on_the_first_reactants_atoms_e": 0.01, "structure_Å": "C 0.00 0.00 0.00; H 0.50 0.84 -0.51; H -0.01 0.20 1.08; H 0.61 -0.91 -0.17; N -1.35 -0.17 -0.51; C -1.39 -0.43 -1.94; H -0.79 -1.32 -2.18; H -2.41 -0.60 -2.28; H -0.97 0.43 -2.51; Si -2.70 0.06 0.51; H -2.05 -0.09 1.84; H -3.87 -0.84 0.54; H -3.59 0.58 -1.06; Al -3.81 2.21 -1.18; C -5.68 2.70 -1.44; H -5.86 3.75 -1.16; H -6.36 2.08 -0.83; H -5.99 2.59 -2.49; C -2.29 3.11 -2.00; H -2.34 4.20 -1.85; H -2.24 2.93 -3.09; H -1.33 2.76 -1.57; Cl -3.38 2.13 1.10"}], "lowest_complexes_found": [{"what": "the reactants' complex", "enthalpy_over_the_free_reactants_at_298_K_kJ_mol": {"ωB97M-V": -112.6, "PW6B95-D3(BJ)": -108.8, "PBE0-D3(BJ)": -108.8, "r²SCAN-D4": -109.3, "range": "3.8 kJ/mol, 3% of their mean size", "signs": "agree"}, "entropy_at_298_K_J_mol_K": -201.0, "parting": ["Si–H 1.47 Å, order 0.96", "Al–Cl 2.17 Å, order 0.97"], "forming": ["Si–Cl 3.25 Å, order 0.07", "Al–H 3.23 Å, order 0.00"], "other_bonds_between_the_two": ["N–Al 2.04 Å, order 0.49"], "charge_on_the_first_reactants_atoms_e": 0.29}]}], "rates": {"°C": [100, 200, 300, 400], "log10_rate_constant_cm3_per_molecule_and_s": {"ωB97M-V": [-22.3, -21.0, -20.0, -19.4], "PW6B95-D3(BJ)": [-20.9, -19.9, -19.2, -18.6], "PBE0-D3(BJ)": [-20.8, -19.7, -19.0, -18.5], "r²SCAN-D4": [-21.2, -20.1, -19.3, -18.8], "CCSD(T)": [-22.9, -21.4, -20.4, -19.7], "range": [2.1, 1.7, 1.4, 1.2]}, "ωB97M-V_log10_chance_per_collision": [-12.8, -11.5, -10.7, -10.0], "ωB97M-V_limited_at_300_°C_by": "a saddle", "ωB97M-V_tunnelling_factor_at_the_highest_saddle": [1.0, 1.0, 1.0, 1.0]}, "run_times": ["search over shapes, conformers and spins, with the learned potential OrbMol-v2, 4 runs (10 to 13 atoms): 15 to 32 s each on 4 vCPUs (AMD EPYC).", "ωB97X-D3(BJ) relaxations and vibrations, and single points in four functionals, in PySCF, 3 runs (10 to 13 atoms): 106 to 245 s each on 4 vCPUs (AMD EPYC).", "ωB97X-D3(BJ) relaxations and vibrations, and single points in four functionals, in PySCF (13 atoms): 227 s on 8 vCPUs (Intel Xeon).", "search for a reaction's path, with the learned potential OrbMol-v2, 2 runs (23 atoms): 451 to 1,313 s each on 16 vCPUs (AMD EPYC, Intel Xeon).", "ωB97X-D3(BJ) saddle search and vibrations, and single points in four functionals, in PySCF (23 atoms): 2,633 s on 8 vCPUs (AMD EPYC).", "ωB97X-D3(BJ) relaxation of a complex, its vibrations, and single points in four functionals, in PySCF (23 atoms): 1,472 s on 8 vCPUs (AMD EPYC).", "CCSD(T) in a triple-zeta basis, and MP2 in that and a quadruple-zeta one, in PySCF (23 atoms): 3,841 s on 32 vCPUs (Intel Xeon).", "CCSD(T) in a triple-zeta basis, and MP2 in that and a quadruple-zeta one, in PySCF, 3 runs (10 to 13 atoms): 167 to 1,126 s each on 8 vCPUs (AMD EPYC).", "CCSD(T) in a triple-zeta basis, and MP2 in that and a quadruple-zeta one, in PySCF (10 atoms): 158 s on 4 vCPUs (AMD EPYC)."]}